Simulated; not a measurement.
{"material": "I-42m Cu₂ZnGeS₄(110) on P-1 In₄Sn₃O₁₂(001)", "family": "junctions of semiconductors and insulators", "design": {"substrate": "In4Sn3O12", "film": "Cu2ZnGeS4", "fit": 1}, "method": "One abrupt interface between two stoichiometric slabs in vacuum, at 0 K, with the film strained to the substrate. Indices are on the axes of each space group's standard setting. Each crystal was relaxed beforehand in r²SCAN+rVV10 in VASP. The learned potential PET-MAD ranked its faces and endings, and with D3 chose the arrangement, and but for magnetic metals and some other magnets set the film's thinning and inner displacements and each slab's far face, which DFT holds as they are. r²SCAN+rVV10 in our DFT code (PAW, 480 eV, dipole correction) relaxed up to 6 Å on each side of the interface, and the same atoms of each slab alone, for up to three pairs of endings. The values are those of the pair with the highest work of separation less the cost of its two cuts, which is the potential's less what the bare slabs gain in DFT. Band edges are those of the unstrained bulk crystals in HSE06, plus any spin–orbit shift from r²SCAN in VASP, lined up by the atoms' potentials in each slab's middle, and followed to the interface along any field there.", "check_against_measurements": {"summary": "The valence offsets were compared with published measurements on 103 pairs, whatever face was measured, and the conduction offsets on 40, many of them derived from measured gaps. They were 0.91 and 0.93 eV off (root mean square). Half of the valence offsets were within 0.38 eV, but 19 missed by over 1 eV, and the worst by 3.9 eV. Sorted afterwards, those with a face that is said to be made neutral by a partly filled plane, or with a warning of a field, did no better than predicting no change, and those with a gap of over 6 eV were about 1.2 eV off. The work and the dipole are unchecked. About a fifth of the library was added after this comparison: most of its magnets, ordered alloys and semimetals, every crystal of over 24 atoms, and those with Pr, Nd or a noble gas.", "properties": {"valence offset": {"bar": "missed, with a mean error in a change of 0.92 eV, against a bar of 0.35 and 1.76 for predicting no change", "least_change_taken_as_resolved": "0.95 eV"}, "conduction offset": {"bar": "missed, with a mean error in a change of 0.70 eV, against a bar of 0.35 and 1.42 for predicting no change", "least_change_taken_as_resolved": "0.95 eV"}}}, "known_limit": "Our DFT code often warns that a k-mesh, which is shifted off Γ, lacks the crystal's symmetry. For 107 bulk crystals with that warning, the HSE06 gaps were within 0.1 eV of VASP's. Its effect on the slabs is untested.", "warnings": ["Only those faces of In₄Sn₃O₁₂ that have small cells were tried, so it may have one of lower energy.", "In₄Sn₃O₁₂ is an ordered cell, which stands for a crystal whose mixed atoms are usually disordered.", "Nothing tests how far the two crystals would react in time, or whether this interface could be grown. Other faces, endings or oxygen contents can give very different values."], "caution": "Some of these results are doubtful; see the notes after them.", "substrate": {"formula": "In4Sn3O12", "space_group": "P-1", "lattice_lengths_A": [6.178, 6.266, 12.492], "face": "(001)", "cells_in_the_ending": 1, "outer_planes_before_relaxing": "InO, O at 0.5 Å, SnO at 1.3 Å, InO₂ at 1.9 Å (the cut goes through a plane of InO₂, and leaves it partly filled, with InO)", "on_the_relaxed_bare_face": "each element's outermost atom lies at a depth of 0.0 Å for O, 0.6 Å for In and 1.4 Å for Sn", "hse06_gap_eV": 2.78, "r2scan_rvv10_gap_without_spin_orbit_coupling_eV": 1.78, "spin_orbit_coupling_included": true, "bare_ionisation_energy_eV": 8.51, "bare_electron_affinity_eV": 5.73}, "film": {"formula": "Cu2ZnGeS4", "space_group": "I-42m", "lattice_lengths_A": [5.262, 5.262, 10.58], "face": "(110)", "cells_in_the_ending": 1, "outer_planes_before_relaxing": "CuS, ZnGeS₂ at 1.9 Å (the cut goes through a plane of Cu₂S₂, and leaves it partly filled, with CuS)", "on_the_relaxed_bare_face": "each element's outermost atom lies at a depth of 0.0 Å for S, 0.7 Å for Cu, 1.9 Å for Ge and 2.6 Å for Zn", "note": "The lattice lengths are the unstrained crystal's, and the bare levels the strained film's.", "hse06_gap_eV": 1.66, "r2scan_rvv10_gap_without_spin_orbit_coupling_eV": 0.8, "spin_orbit_coupling_included": true, "bare_ionisation_energy_eV": 6.16, "bare_electron_affinity_eV": 4.5}, "fit": "2 cells of Cu₂ZnGeS₄(110) on 2 of In₄Sn₃O₁₂(001), with [1-1-1] along [010], in 76.4 Å² and 248 atoms; the film is strained by +0.2% and −3.1% in the plane and +1.4% along its normal", "values": {"valence_offset_eV": 2.31, "conduction_offset_eV": 1.19, "work_of_separation_J_per_m2": 1.0, "shortest_distance_across_A": 1.97, "interface_dipole_eV": -0.04, "alignment": "staggered (type II), with the lower conduction edge in In₄Sn₃O₁₂ and the higher valence edge in Cu₂ZnGeS₄"}, "standard_errors": {"valence_offset_eV": 0.2, "conduction_offset_eV": 0.2, "interface_dipole_eV": 0.2}, "definitions": {"valence_offset_eV": "The film's valence edge less the substrate's.", "conduction_offset_eV": "The film's conduction edge less the substrate's.", "work_of_separation_J_per_m2": "The energy to part the interface into two relaxed slabs, with the film still strained.", "shortest_distance_across_A": "The shortest distance between an atom of the substrate and one of the film.", "interface_dipole_eV": "How far joining raises the film's levels against the substrate's, from where a common vacuum level puts them.", "standard_errors": "Rough allowances for tied endings, a field in a slab, charge in r²SCAN's bands or a semimetal's gap on the k-mesh. They aren't statistical, and leave out the method's own error."}, "search": ["the learned potential PET-MAD, with D3's dispersion, relaxed 48 placings of 3 pairs of endings, and has a work of separation of 1.05 J/m² for this one", "In₄Sn₃O₁₂ ends, before relaxing and in one cell of its face, in InO, O at 0.5 Å, SnO at 1.3 Å, InO₂ at 1.9 Å (the cut goes through a plane of InO₂, and leaves it partly filled, with InO)", "Cu₂ZnGeS₄ ends, before relaxing and in one cell of its face, in CuS, ZnGeS₂ at 1.9 Å (the cut goes through a plane of Cu₂S₂, and leaves it partly filled, with CuS)"], "other_endings": ["in the same DFT with In₄Sn₃O₁₂ ending in InO₂, SnO at 0.7 Å, O at 1.5 Å, InO at 1.9 Å, which ranks 0.04 J/m² behind: valence offset +2.10 eV, conduction offset +0.98 eV, dipole −0.01 eV and work of separation 0.98 J/m², with a bare ionisation energy of 8.27 eV for In₄Sn₃O₁₂ and Cu–O nearest across (its joined cell's furthest atom, of S, moved 1.90 Å; less sure, for charge in r²SCAN's own bands, a rearranged joined cell and the start of a reaction or of mixing)", "in the same DFT with In₄Sn₃O₁₂ ending in SnO₂, InO at 0.6 Å, O at 1.4 Å, InO at 1.9 Å, which ranks 0.09 J/m² behind: valence offset +2.07 eV, conduction offset +0.95 eV, dipole +0.06 eV and work of separation 0.79 J/m², with a bare ionisation energy of 8.17 eV for In₄Sn₃O₁₂ and Cu–O nearest across (its joined cell's furthest atom, of S, moved 1.25 Å; less sure, for charge in r²SCAN's own bands and a rearranged joined cell)"], "bonding": "shortest distance across 1.97 Å (Cu–O, the film's atom first); contacts within 1.17 times their covalent radii and 0.7 Å of both atoms' shortest: Cu–O 3.9 per nm² at 1.97–1.98 Å, Zn–O 1.3 per nm² at 2.04 Å, S–In 2.6 per nm² at 2.52–2.78 Å", "structure": {"cell_A": [[-1.011, 6.184, 0.0], [-12.355, 0.0, 0.0], [0.0, 0.0, 61.44]], "symbols": "O Sn O O In O In O Sn O O O O Sn O In O In O O Sn O O In O O Sn In O O O O In Sn O O In O O Sn O O In O In O Sn O O O O Sn O In O In O O Sn O O In O O Sn In O O O O In Sn O O In O O Sn O O In O In O Sn O O O O Sn O In O In O O Sn O O In O O Sn In O O O O In Sn O O In O O Sn O O In O In O Sn O O O O Sn O In O In O O Sn O O In O O Sn In O O O O In Sn O O In O Cu S Zn Ge S S S Cu Cu S Zn Ge S S S Cu Cu S Zn Ge S S S Cu Cu S Zn Ge S S S Cu Cu S Zn Ge S S S Cu Cu S Zn Ge S S S Cu Cu S Zn Ge S S S Cu Cu S Zn Ge S S S Cu Cu S Zn Ge S S S Cu Cu S Zn Ge S S S Cu Cu S Zn Ge S S S Cu Cu S Zn Ge S S S Cu", "substrate_atoms": 152, "positions_from_the_learned_potential_A": [[-2.07, 0.14, 6.95], [-1.98, 1.91, 7.69], [-1.38, 3.78, 7.84], [-3.87, 2.6, 7.72], [-3.78, 4.72, 8.13], [-5.62, 5.73, 8.5], [-4.88, 1.47, 9.29], [-0.85, 1.6, 9.33], [-6.78, 4.45, 9.69], [-2.62, 5.1, 9.85], [-4.98, 3.54, 9.95], [-3.28, 1.54, 10.81], [-5.65, 0.04, 10.92], [-1.48, 0.65, 11.04], [-1.26, 3.48, 11.44], [-3.43, 3.62, 11.5], [-3.66, 5.56, 12.29], [-4.5, 0.57, 12.59], [-4.77, 2.71, 12.86], [-0.87, 1.21, 12.93], [-6.68, 3.19, 13.37], [-6.45, 5.2, 13.75], [-2.44, 3.56, 13.99], [-2.63, 5.77, 14.18], [-3.47, 0.82, 14.5], [-5.86, 2.93, 15.25], [-3.77, 2.67, 15.31], [-5.76, 5.59, 15.79], [-3.87, 4.69, 15.97], [-0.65, 0.03, 15.97], [-4.53, 1.33, 16.86], [-2.32, 2.85, 16.87], [-0.43, 1.95, 17.05], [-2.41, 4.86, 17.53], [-6.5, 4.61, 17.58], [-1.71, 0.53, 18.33], [-3.55, 1.77, 18.65], [-3.75, 3.97, 18.84], [-5.91, 2.34, 19.09], [-5.68, 4.35, 19.47], [-4.3, 0.14, 19.91], [-1.42, 4.83, 19.98], [-0.68, 0.78, 20.24], [-2.54, 1.98, 20.55], [-2.76, 3.92, 21.32], [-4.93, 4.09, 21.39], [-3.69, 0.66, 21.83], [-5.7, 1.33, 21.94], [-2.87, 6.0, 21.98], [-1.23, 3.95, 22.93], [-3.57, 2.44, 22.98], [-5.58, 3.1, 23.08], [-5.35, 5.86, 23.53], [-1.34, 6.03, 23.59], [-0.55, 1.79, 24.36], [-2.42, 2.99, 24.67], [-2.69, 5.13, 24.94], [-4.97, 3.63, 25.01], [-4.58, 5.63, 25.41], [-3.33, 1.44, 25.87], [-6.52, 6.02, 25.95], [-5.71, 2.03, 26.23], [-1.41, 3.17, 26.73], [-3.74, 5.33, 27.28], [-1.71, 5.04, 27.49], [-2.69, 1.74, 27.96], [-0.85, 0.79, 28.39], [-4.71, 2.54, 28.02], [-2.55, 3.88, 29.19], [-6.56, 5.16, 28.68], [-4.6, 4.52, 29.06], [-5.53, 1.26, 29.48], [-3.63, 0.56, 29.56], [-5.71, 3.16, 30.45], [-1.12, 3.97, 30.76], [-13.03, 6.16, 31.47], [-8.25, 0.14, 6.95], [-8.16, 1.91, 7.69], [-7.56, 3.78, 7.84], [-10.05, 2.6, 7.72], [-9.96, 4.72, 8.13], [-11.8, 5.73, 8.5], [-11.06, 1.47, 9.29], [-7.02, 1.6, 9.33], [-12.95, 4.45, 9.69], [-8.8, 5.1, 9.85], [-11.16, 3.54, 9.95], [-9.46, 1.54, 10.81], [-11.83, 0.04, 10.92], [-7.66, 0.65, 11.04], [-7.44, 3.48, 11.44], [-9.61, 3.62, 11.5], [-9.84, 5.56, 12.29], [-10.68, 0.57, 12.59], [-10.95, 2.71, 12.86], [-7.05, 1.21, 12.93], [-12.86, 3.19, 13.37], [-12.63, 5.2, 13.75], [-8.62, 3.56, 13.99], [-8.81, 5.77, 14.18], [-9.64, 0.82, 14.5], [-12.04, 2.93, 15.25], [-9.95, 2.67, 15.31], [-11.94, 5.59, 15.79], [-10.05, 4.69, 15.97], [-6.83, 0.03, 15.97], [-10.7, 1.33, 16.86], [-8.5, 2.85, 16.87], [-6.61, 1.95, 17.05], [-8.59, 4.86, 17.53], [-12.68, 4.61, 17.58], [-7.89, 0.53, 18.33], [-9.73, 1.77, 18.65], [-9.93, 3.97, 18.84], [-12.09, 2.34, 19.09], [-11.86, 4.35, 19.47], [-10.48, 0.14, 19.91], [-7.59, 4.83, 19.98], [-6.86, 0.78, 20.24], [-8.72, 1.98, 20.55], [-8.94, 3.92, 21.32], [-11.11, 4.09, 21.39], [-9.87, 0.66, 21.83], [-11.88, 1.33, 21.94], [-9.05, 6.0, 21.98], [-7.41, 3.95, 22.93], [-9.75, 2.44, 22.98], [-11.76, 3.1, 23.08], [-11.52, 5.86, 23.53], [-7.52, 6.03, 23.59], [-6.73, 1.79, 24.36], [-8.59, 2.99, 24.67], [-8.87, 5.13, 24.94], [-11.14, 3.63, 25.01], [-10.8, 5.61, 25.44], [-9.56, 1.41, 25.83], [-12.73, 5.99, 26.2], [-11.87, 2.0, 26.23], [-7.63, 3.23, 26.57], [-9.96, 5.29, 27.31], [-7.9, 5.13, 27.17], [-8.86, 1.77, 27.89], [-6.93, 0.98, 27.89], [-10.94, 2.33, 28.05], [-8.74, 3.58, 29.07], [-12.59, 5.1, 29.01], [-10.66, 4.31, 29.12], [-11.56, 1.0, 29.62], [-9.56, 0.56, 29.68], [-11.76, 2.83, 30.49], [-7.44, 4.34, 30.51], [-6.68, 0.28, 30.75], [-5.68, 1.52, 53.76], [-6.18, 3.41, 54.49], [-8.86, 6.15, 51.91], [-5.54, 4.17, 52.56], [-9.06, 1.7, 52.63], [-6.61, 6.17, 52.32], [-6.17, 3.12, 50.62], [-8.38, 2.53, 50.63], [-5.04, 1.18, 50.46], [-9.49, 4.57, 50.42], [-5.54, 4.22, 48.63], [-8.89, 5.77, 48.63], [-5.69, 0.04, 48.63], [-8.92, 1.55, 48.63], [-9.48, 4.6, 46.81], [-5.02, 1.1, 46.75], [-8.36, 2.65, 46.74], [-6.14, 3.06, 46.69], [-8.88, 5.76, 44.86], [-5.55, 4.22, 44.86], [-9.03, 1.58, 44.86], [-5.58, 0.0, 44.86], [-6.14, 3.06, 43.03], [-8.36, 2.65, 42.98], [-5.02, 1.1, 42.96], [-9.48, 4.6, 42.92], [-5.54, 4.22, 41.09], [-8.89, 5.77, 41.09], [-5.69, 0.04, 41.09], [-8.92, 1.55, 41.09], [-9.48, 4.6, 39.26], [-5.02, 1.1, 39.21], [-8.36, 2.65, 39.19], [-6.14, 3.06, 39.14], [-8.88, 5.76, 37.33], [-5.56, 4.21, 37.33], [-9.02, 1.58, 37.28], [-5.57, 0.0, 37.33], [-6.18, 3.03, 35.52], [-8.45, 2.52, 35.26], [-5.03, 1.03, 35.39], [-9.46, 4.53, 35.49], [-5.43, 4.58, 34.05], [-8.86, 5.62, 33.62], [-5.7, 0.11, 33.46], [-9.01, 1.35, 33.38], [-9.42, 4.21, 32.06], [-8.49, 0.84, 31.29], [-12.36, 4.61, 53.76], [-11.85, 0.32, 54.49], [-2.17, 3.06, 51.91], [-11.22, 1.07, 52.56], [-3.39, 4.79, 52.63], [-12.28, 3.08, 52.32], [-11.84, 0.03, 50.62], [-2.71, 5.62, 50.63], [-11.73, 4.27, 50.46], [-2.81, 1.47, 50.42], [-11.22, 1.13, 48.63], [-2.21, 2.67, 48.63], [-12.37, 3.13, 48.63], [-3.25, 4.64, 48.63], [-2.8, 1.51, 46.81], [-11.7, 4.19, 46.75], [-2.69, 5.74, 46.74], [-12.82, 6.15, 46.69], [-2.2, 2.67, 44.86], [-11.22, 1.13, 44.86], [-3.36, 4.67, 44.86], [-12.26, 3.1, 44.86], [-12.82, 6.15, 43.03], [-2.69, 5.74, 42.98], [-11.7, 4.19, 42.96], [-2.8, 1.51, 42.92], [-11.22, 1.13, 41.09], [-2.21, 2.67, 41.09], [-12.37, 3.13, 41.09], [-3.25, 4.64, 41.09], [-2.8, 1.51, 39.26], [-11.7, 4.19, 39.21], [-2.69, 5.74, 39.19], [-12.82, 6.15, 39.14], [-2.17, 2.73, 37.38], [-11.22, 1.11, 37.26], [-3.37, 4.72, 37.31], [-12.24, 3.1, 37.31], [-11.79, 0.0, 35.41], [-2.66, 5.88, 35.49], [-11.69, 4.21, 35.39], [-2.85, 1.62, 35.47], [-11.37, 1.03, 33.09], [-2.18, 2.81, 33.7], [-12.35, 3.18, 33.5], [-3.23, 4.84, 33.55], [-2.73, 1.98, 31.77], [-1.55, 0.17, 32.08]], "relaxed_positions_A": [[-2.07, 0.14, 6.95], [-1.98, 1.91, 7.69], [-1.38, 3.78, 7.84], [-3.87, 2.6, 7.72], [-3.78, 4.72, 8.13], [-5.62, 5.73, 8.5], [-4.88, 1.47, 9.29], [-0.85, 1.6, 9.33], [-6.78, 4.45, 9.69], [-2.62, 5.1, 9.85], [-4.98, 3.54, 9.95], [-3.28, 1.54, 10.81], [-5.65, 0.04, 10.92], [-1.48, 0.65, 11.04], [-1.26, 3.48, 11.44], [-3.43, 3.62, 11.5], [-3.66, 5.56, 12.29], [-4.5, 0.57, 12.59], [-4.77, 2.71, 12.86], [-0.87, 1.21, 12.93], [-6.68, 3.19, 13.37], [-6.45, 5.2, 13.75], [-2.44, 3.56, 13.99], [-2.63, 5.77, 14.18], [-3.47, 0.82, 14.5], [-5.86, 2.93, 15.25], [-3.77, 2.67, 15.31], [-5.76, 5.59, 15.79], [-3.87, 4.69, 15.97], [-0.65, 0.03, 15.97], [-4.53, 1.33, 16.86], [-2.32, 2.85, 16.87], [-0.43, 1.95, 17.05], [-2.41, 4.86, 17.53], [-6.5, 4.61, 17.58], [-1.71, 0.53, 18.33], [-3.55, 1.77, 18.65], [-3.75, 3.97, 18.84], [-5.91, 2.34, 19.09], [-5.68, 4.35, 19.47], [-4.3, 0.14, 19.91], [-1.42, 4.83, 19.98], [-0.68, 0.78, 20.24], [-2.54, 1.98, 20.55], [-2.76, 3.92, 21.32], [-4.93, 4.09, 21.39], [-3.69, 0.66, 21.83], [-5.7, 1.33, 21.94], [-2.87, 6.0, 21.98], [-1.23, 3.95, 22.93], [-3.57, 2.44, 22.98], [-5.58, 3.1, 23.08], [-5.35, 5.86, 23.53], [-1.34, 6.03, 23.59], [-0.55, 1.79, 24.36], [-2.42, 2.99, 24.67], [-2.69, 5.13, 24.94], [-4.97, 3.63, 25.01], [-4.58, 5.62, 25.43], [-3.32, 1.43, 25.86], [-6.52, 6.0, 25.95], [-5.71, 2.02, 26.24], [-1.4, 3.19, 26.71], [-3.72, 5.3, 27.28], [-1.69, 5.05, 27.5], [-2.68, 1.78, 27.97], [-0.83, 0.82, 28.35], [-4.7, 2.54, 28.02], [-2.52, 3.86, 29.18], [-6.52, 5.17, 28.68], [-4.57, 4.53, 29.08], [-5.5, 1.27, 29.49], [-3.6, 0.56, 29.54], [-5.69, 3.17, 30.44], [-1.12, 3.98, 30.81], [-13.0, 6.24, 31.47], [-8.25, 0.14, 6.95], [-8.16, 1.91, 7.69], [-7.56, 3.78, 7.84], [-10.05, 2.6, 7.72], [-9.96, 4.72, 8.13], [-11.8, 5.73, 8.5], [-11.06, 1.47, 9.29], [-7.02, 1.6, 9.33], [-12.95, 4.45, 9.69], [-8.8, 5.1, 9.85], [-11.16, 3.54, 9.95], [-9.46, 1.54, 10.81], [-11.83, 0.04, 10.92], [-7.66, 0.65, 11.04], [-7.44, 3.48, 11.44], [-9.61, 3.62, 11.5], [-9.84, 5.56, 12.29], [-10.68, 0.57, 12.59], [-10.95, 2.71, 12.86], [-7.05, 1.21, 12.93], [-12.86, 3.19, 13.37], [-12.63, 5.2, 13.75], [-8.62, 3.56, 13.99], [-8.81, 5.77, 14.18], [-9.64, 0.82, 14.5], [-12.04, 2.93, 15.25], [-9.95, 2.67, 15.31], [-11.94, 5.59, 15.79], [-10.05, 4.69, 15.97], [-6.83, 0.03, 15.97], [-10.7, 1.33, 16.86], [-8.5, 2.85, 16.87], [-6.61, 1.95, 17.05], [-8.59, 4.86, 17.53], [-12.68, 4.61, 17.58], [-7.89, 0.53, 18.33], [-9.73, 1.77, 18.65], [-9.93, 3.97, 18.84], [-12.09, 2.34, 19.09], [-11.86, 4.35, 19.47], [-10.48, 0.14, 19.91], [-7.59, 4.83, 19.98], [-6.86, 0.78, 20.24], [-8.72, 1.98, 20.55], [-8.94, 3.92, 21.32], [-11.11, 4.09, 21.39], [-9.87, 0.66, 21.83], [-11.88, 1.33, 21.94], [-9.05, 6.0, 21.98], [-7.41, 3.95, 22.93], [-9.75, 2.44, 22.98], [-11.76, 3.1, 23.08], [-11.52, 5.86, 23.53], [-7.52, 6.03, 23.59], [-6.73, 1.79, 24.36], [-8.59, 2.99, 24.67], [-8.87, 5.13, 24.94], [-11.14, 3.63, 25.01], [-10.8, 5.61, 25.45], [-9.56, 1.42, 25.81], [-12.73, 5.98, 26.17], [-11.88, 2.0, 26.25], [-7.61, 3.24, 26.56], [-9.96, 5.29, 27.31], [-7.89, 5.12, 27.22], [-8.85, 1.79, 27.89], [-6.93, 0.99, 27.89], [-10.92, 2.36, 28.04], [-8.71, 3.65, 29.02], [-12.59, 5.13, 29.01], [-10.66, 4.34, 29.14], [-11.55, 1.03, 29.63], [-9.55, 0.6, 29.65], [-11.76, 2.87, 30.45], [-7.43, 4.36, 30.52], [-6.67, 0.29, 30.73], [-5.7, 1.51, 53.76], [-6.19, 3.41, 54.48], [-8.88, 6.15, 51.9], [-5.56, 4.16, 52.56], [-9.08, 1.7, 52.62], [-6.63, 6.17, 52.31], [-6.19, 3.12, 50.61], [-8.4, 2.52, 50.63], [-5.06, 1.18, 50.45], [-9.51, 4.56, 50.41], [-5.56, 4.21, 48.62], [-8.91, 5.76, 48.62], [-5.71, 0.03, 48.62], [-8.94, 1.55, 48.62], [-9.5, 4.6, 46.8], [-5.04, 1.1, 46.74], [-8.38, 2.64, 46.73], [-6.16, 3.05, 46.68], [-8.9, 5.76, 44.85], [-5.57, 4.22, 44.85], [-9.05, 1.58, 44.85], [-5.6, 0.0, 44.85], [-6.16, 3.05, 43.03], [-8.38, 2.64, 42.97], [-5.04, 1.1, 42.96], [-9.5, 4.6, 42.91], [-5.56, 4.21, 41.08], [-8.91, 5.76, 41.08], [-5.71, 0.03, 41.08], [-8.94, 1.55, 41.08], [-9.5, 4.6, 39.25], [-5.04, 1.1, 39.2], [-8.38, 2.64, 39.18], [-6.16, 3.05, 39.14], [-8.89, 5.75, 37.33], [-5.57, 4.2, 37.33], [-9.03, 1.57, 37.27], [-5.58, -0.0, 37.31], [-6.19, 3.0, 35.51], [-8.44, 2.52, 35.27], [-5.05, 1.02, 35.37], [-9.47, 4.54, 35.47], [-5.47, 4.56, 34.05], [-8.88, 5.64, 33.61], [-5.71, 0.1, 33.43], [-9.01, 1.38, 33.36], [-9.44, 4.22, 32.02], [-8.48, 0.89, 31.28], [-12.38, 4.61, 53.76], [-11.87, 0.32, 54.48], [-2.19, 3.06, 51.9], [-11.23, 1.07, 52.56], [-3.4, 4.79, 52.62], [-12.3, 3.08, 52.31], [-11.86, 0.03, 50.61], [-2.73, 5.61, 50.63], [-11.74, 4.27, 50.45], [-2.82, 1.47, 50.41], [-11.23, 1.12, 48.62], [-2.23, 2.67, 48.62], [-12.39, 3.12, 48.62], [-3.27, 4.64, 48.62], [-2.82, 1.51, 46.8], [-11.72, 4.19, 46.74], [-2.71, 5.73, 46.73], [-12.84, 6.15, 46.68], [-2.22, 2.67, 44.85], [-11.24, 1.12, 44.85], [-3.37, 4.67, 44.85], [-12.28, 3.09, 44.85], [-12.84, 6.14, 43.03], [-2.71, 5.74, 42.97], [-11.72, 4.19, 42.96], [-2.82, 1.51, 42.91], [-11.23, 1.12, 41.08], [-2.23, 2.67, 41.08], [-12.39, 3.12, 41.08], [-3.27, 4.64, 41.08], [-2.82, 1.51, 39.25], [-11.72, 4.19, 39.2], [-2.71, 5.73, 39.18], [-12.84, 6.15, 39.14], [-2.18, 2.72, 37.38], [-11.24, 1.11, 37.26], [-3.37, 4.71, 37.29], [-12.25, 3.11, 37.29], [-11.82, 0.02, 35.38], [-2.69, 5.84, 35.46], [-11.71, 4.23, 35.39], [-2.85, 1.59, 35.46], [-11.35, 1.06, 33.12], [-2.18, 2.76, 33.69], [-12.37, 3.22, 33.49], [-3.27, 4.77, 33.53], [-2.69, 1.89, 31.76], [-1.51, 0.02, 32.07]], "largest_force_eV_per_A": 0.023}, "notes_on_the_results": {"warnings": ["In₄Sn₃O₁₂'s bare levels, and so the dipole, are those of its partly filled plane, and may be far from a real surface's. So may the line-up, where the crystals hardly bond.", "Cu₂ZnGeS₄'s bare levels, and so the dipole, are those of its partly filled plane, and may be far from a real surface's. So may the line-up, where the crystals hardly bond.", "In r²SCAN's narrower gaps the two crystals' bands overlap, so charge that passes between them may make the offsets too small.", "The joined cell has rearranged, moving an atom of Cu in Cu₂ZnGeS₄ by 1.8 Å, and another search could end elsewhere.", "The crystals have begun to react or mix, and the values include that. These atoms have lost at least half of their shortest bonds to their own crystal, and are bonded to the other: 1 S of Cu₂ZnGeS₄ (from Cu to In) and 1 Cu of Cu₂ZnGeS₄ (from S to O)."]}, "run_times": ["structure search with the learned potential PET-MAD and D3 (248 atoms): 1,447 s on 16 vCPUs (AMD EPYC).", "r²SCAN+rVV10 potentials and edges of a bulk crystal in our DFT code, 2 runs (8 to 38 atoms): 7 to 14 s each on 16 vCPUs (AMD EPYC).", "HSE06 band edges of a bulk crystal in our DFT code (38 atoms): 17 s on 60 vCPUs (AMD EPYC).", "HSE06 band edges of a bulk crystal in our DFT code (8 atoms): 18 s on 16 vCPUs (AMD EPYC).", "r²SCAN+rVV10 relaxation of a slab in our DFT code, 7 runs (96 to 248 atoms): 166 to 1,640 s each on 16 vCPUs (AMD EPYC, Intel Xeon).", "r²SCAN+rVV10 single point of a slab in our DFT code, 7 runs (96 to 248 atoms): 104 to 763 s each on 16 vCPUs (AMD EPYC, Intel Xeon)."]}